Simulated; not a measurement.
{"formula": "MgTeO3", "space_group": "Pnma", "property": "band gap", "method": {"name": "HSE06, without phonons or spin–orbit coupling, but for the values that name the coupling", "program": "dft"}, "notes": ["HSE06's band edges were sought on its k-mesh, at points where the ground state's bands lie at or near their edges, and where its own levels pointed to a narrower gap. So a place that symmetry doesn't fix is usually taken from those bands, and is only rough.", "The change that spin–orbit coupling makes to the gap is from HSE06 made self-consistent with it.", "Coordinates of k are in the reciprocal axes of the conventional cell."], "caution": "The crystal's structure or ground state is in some doubt; see the notes after the results.", "values": {"band_gap_eV": 4.66, "gap_type": "indirect", "valence_top_at": "near k = (0, 0.14, 0)", "conduction_bottom_at": "near k = (0.01, 0.42, 0.31)", "least_direct_gap_eV": 4.77, "least_direct_gap_at": "near k = (0.01, 0.34, 0.25)", "band_gap_with_spin_orbit_eV": 4.61, "least_direct_gap_with_spin_orbit_eV": 4.72}, "structure": {"cell": {"a": 5.999, "b": 7.641, "c": 5.292}, "sites": [["Mg", "4a", 0, 0, 0], ["Te", "4c", 0.009, 0.25, 0.4871], ["O", "4c", 0.4477, 0.25, 0.6604], ["O", "8d", 0.1814, 0.5672, 0.6413]], "relaxed_in": "r²SCAN", "starting_structure": "a guess, made by putting other elements into another crystal's structure, and relaxing or resizing it with learned potentials"}, "ground_state": {"method": "r²SCAN", "program": "dft", "energy_above_hull_meV_per_atom": 62, "band_gap_eV": 3.91, "band_gap_with_spin_orbit_eV": 3.85, "magnetic_order": "none"}, "notes_on_the_results": {"notes": ["The remaining notes are on the crystal's structure and ground state.", "Only estimates put some other structures of this formula higher, so one may still be lower. They rest partly on a stored DFT result in the DFT code's r²SCAN+rVV10, shifted by a fit to the scale of the DFT code's r²SCAN, and partly on a structure that a learned potential relaxed, and DFT didn't."], "on_the_method": {"known_error": "In our tests on crystals other than halides to which it gave 4 to 6 eV, HSE06 missed 14 measured band gaps by 0.4 eV on average, nearly always too narrow, and 28 edges of absorption by as much, either way."}}, "run_times": {"this_property": ["HSE06 single point with band energies, 2 runs (20 atoms, 24 k-points): 25 s (bands at 4 k-points) and 32 s (bands at 8 k-points) on 16 vCPUs (AMD EPYC).", "HSE06+SOC single point with band energies (20 atoms, 24 k-points, bands at 4 k-points): 1.8 min on 32 vCPUs (AMD EPYC).", "Together these used 73 vCPU-minutes."]}}